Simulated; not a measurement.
{"film": "amorphous Ga–Zn oxide (Ga:Zn = 1:1)", "defect": "an oxygen vacancy", "series": "Oxygen vacancies in amorphous Ga–Zn oxide (Ga:Zn = 1:1), from site to site", "method": "Plane-wave PAW DFT in our DFT code, at the one k-point (¼, ¼, ¼) and at the film's own fixed lattice. r²SCAN found the structures, with the middle of a smooth cutoff at 330 eV in the searches and then at 540 eV. HSE06, DD-PBE0 and HISS are single points at those structures, at 510 eV. DD-PBE0 has 1/ε∞ = 0.306 of exact exchange, by the film's calculated ε∞, and HISS is a double range-separated hybrid. An even number of electrons was relaxed without spin, and then tested for a lower magnetic state in r²SCAN, but in the hybrids only at saddles with a narrow gap. \"HSE06, relaxed\" is no single point, but has each structure converged again in HSE06. At each charge DFT relaxed starting structures about the site, and for a full shell that stayed there a learned potential proposed more. The lowest form at the site was taken, which needn't be the lowest in the cell. Where hops were searched, it then settled, step by step, into any lower minimum that it reaches with its electrons kept, either over less than 0.2 eV or, if that minimum is no hop away, by a way no higher than its lowest hop. Values are for the settled form unless they say otherwise. A vacancy lies at that O site of the perfect film which is left over when all O are matched to those by the least movement, so it can move while trapped electrons stay on some of the same metals. An ionised one often settles at another site, and its main level then includes that move. Annealing, which wasn't done, would let an ionised one find lower sites and the glass close up further about it, and so raise its levels. A hop moves an O or H by over 1.5 Å to another site, or changes what an H is bonded to. It keeps any trapped electrons at every minimum and saddle on its way, and in r²SCAN has a barrier back of at least 0.15 eV. Its barrier is r²SCAN's highest saddle over the start, with no zero-point energy or correction for images. Where it has several, those within 0.1 eV of that one were tested too, and some lower ones, as where its prefactor is large. Its rate adds the waiting time over any of them that lengthens the wait by a quarter or more in some method. An untested one may still be the slowest. A rate is along that one way, and counts no time in any minimum but the start. A hop's end may fall further. A single hop may be undone, so these aren't the activation energies of diffusion. Climbing-image nudged elastic bands (NEBs) ran towards the likeliest neighbouring minima. A saddle was sought at each hump, and any that converged was relaxed down both sides, until saddles, or NEBs with no hump, joined the two ends, or a few rounds had run. The lowest hops found are given, with each sort of end in turn. Rates are from harmonic transition-state theory with quantum modes and no thermal expansion, times Skodje and Truhlar's tunnelling factor for a parabolic barrier. A prefactor is one saddle's rate divided by exp(−barrier/kT), so it includes the zero-point energy, which the barrier leaves out. Every method's rate has r²SCAN's prefactor, in which any other mode within 15 cm⁻¹ of zero counts as 15. The modes are the whole cell's, at the lower cutoff. Structures and charges are r²SCAN's. In, Ga and Zn count as bonded to O within 2.65, 2.35 and 2.5 Å, and to H within 2.45, 2.2 and 2.25. A bond to O is broken or made if it passes that by 0.15 Å on both sides. Coordinates are in Å from the O, the vacant site, the H or the middle of two H.", "film's_making": "The film is modelled by 8 cubic, periodic and stoichiometric cells of 162 atoms, with no surface and no hydrogen of their own. A learned potential cooled each from a melt, at 10 K/ps from 1,900 to 700 K, at no pressure. r²SCAN relaxed the cells to zero pressure, though a cube keeps a shear stress of about 1 GPa, and aged them: it put a vacancy (neutral, and +2) or a proton at each O, or a hydride beside each metal atom, relaxed, undid that and relaxed again, and kept any form that was over 0.04 eV lower with no O–O or metal–metal bond. A wider search can still find lower ones. A sputtered or ALD film isn't made so, and its structure may differ.", "known_errors": "At 34 sites r²SCAN's search was repeated with twice the effort and another seed. Of their 50 lowest barriers, 37 stayed within 0.05 eV. The rest moved by a median of 24%, and three several-fold, mostly as the defect began in another form. At the full cutoff and with opposite finite differences, 12 hops' r²SCAN prefactors moved by 0.08 of a decade (root mean square; 20%), but the harmonic approximation itself wasn't tested. Converged again in cells eight times as large, in r²SCAN at the lower cutoff, 61 barriers moved by 0.10 eV (root mean square; 12% of their mean), and most where the defect rearranges the film widely. Nine more had saddles whose filled level lay over r²SCAN's conduction edge or within 0.3 eV of it, and at least four of those ionised. Even with their electrons kept at the defect, the nine fell by 25% on average (17% in HSE06 at those structures), and two by over 75%. At the same structures, 31 r²SCAN barriers differed in VASP by 0.05 eV (root mean square; 6%). Against the RPA at the same structures, 36 barriers of defects with H were on average 12% lower in r²SCAN, and 7 to 8% in HSE06 and DD-PBE0, while HISS's scattered by 12%. For 24 of bare vacancies, the root mean square difference was 5% in HSE06 and DD-PBE0, 10% in r²SCAN and 14% in HISS. ", "lab_check": "We found no measured barrier or rate that is known to be this defect's, so these values are unchecked. Models of films' anneals and transistors' drift that were built on like calculations have missed their tests against measurements.", "cell": {"atoms": "Ga36 Zn36 O90", "side_Å": 12.66, "film's_density_g/cm³": 5.17}, "site": "cell 6, site 87 (GaZn2), an O that was chosen at random, apart from its cell's others", "charges": [{"charge": "+2", "start": {"vacant_O_site_in_the_perfect_film,_which_isn't_the_chosen_one": {"its_metals_(and_how_many_O_each_has)": "Ga at 1.82 Å (4 O), Zn at 1.89 Å (4 O), Zn at 2.01 Å (5 O)", "Bader_charge_e": -1.3, "electron's_potential_energy_over_the_mean_at_O_eV": 0.55}}, "search": "31 relaxations at neighbouring places, 90 NEBs and 101 saddles", "hops": [{"hop": "the vacancy moves", "saddles_on_the_way": 1, "film's_change": {"furthest_move": "O by 1.51 Å", "move_over_0.5_Å": "6 O, 3 Ga and 1 Zn", "bonds_broken": "2 Ga–O and 3 Zn–O", "bonds_made": "5 Zn–O"}, "saddle": {"its_unstable_mode_moves_most": "O", "moving_O's_metals": "Ga at 1.77 Å (5 O), Zn at 1.87 Å (6 O), Zn at 1.98 Å (5 O), Zn at 2.26 Å (5 O)", "atoms_within_3.5_Å_of_the_moving_O_xyz": "O 0.00 0.00 0.00; Ga -1.52 0.85 0.31; Zn 1.44 -0.66 1.00; Zn -0.42 -1.46 -1.27; Zn 0.89 1.29 -1.63; O 2.45 0.70 -0.60; O 1.28 -2.23 -0.50; O -2.46 -0.20 -0.98; O -0.18 -0.01 -2.70; O -0.90 2.48 -0.84; O -0.83 2.10 1.71; O -2.39 0.11 1.88; O 0.60 -2.01 2.37; Zn -1.41 -1.61 2.59; O 2.38 0.70 2.31; Zn 2.69 2.03 0.84", "imaginary_wavenumber_cm⁻¹": 89}, "end": {"metals_about_the_emptied_site": "Ga2Zn"}, "end_over_the_start_eV": {"r²SCAN": 0.45, "HSE06": 0.38, "DD-PBE0": 0.32, "HISS": 0.16, "HSE06, relaxed": 0.38}, "barrier_eV": {"r²SCAN": 0.61, "HSE06": 0.56, "DD-PBE0": 0.52, "HISS": 0.43, "HSE06, relaxed": 0.57}, "barrier's_range_across_methods": {"eV": 0.18, "percent_of_their_mean": 34}, "zero-point_change_eV": 0.02, "rates": {"100 °C": {"prefactor_THz": 1.8, "log10_of_the_rate_per_second": {"r²SCAN": 4.0, "HSE06": 4.7, "DD-PBE0": 5.3, "HISS": 6.4, "HSE06, relaxed": 4.6}, "range_in_decades": 2.4}, "250 °C": {"prefactor_THz": 2.2, "log10_of_the_rate_per_second": {"r²SCAN": 6.5, "HSE06": 7.0, "DD-PBE0": 7.4, "HISS": 8.2, "HSE06, relaxed": 6.9}, "range_in_decades": 1.7}, "400 °C": {"prefactor_THz": 2.5, "log10_of_the_rate_per_second": {"r²SCAN": 7.8, "HSE06": 8.2, "DD-PBE0": 8.5, "HISS": 9.2, "HSE06, relaxed": 8.2}, "range_in_decades": 1.4}}}, {"hop": "the vacancy moves", "saddles_on_the_way": 2, "at_the_highest": "a rearrangement on the way", "film's_change": {"furthest_move": "O by 1.82 Å", "move_over_0.5_Å": "7 O and 1 Ga", "bonds_broken": "4 Ga–O and 2 Zn–O", "bonds_made": "2 Ga–O and 2 Zn–O"}, "saddle": {"its_unstable_mode_moves_most": "O", "moving_O's_metals": "Ga at 1.81 Å (4 O), Ga at 2.01 Å (5 O), Zn at 2.09 Å (5 O)", "atoms_within_3.5_Å_of_the_moving_O_xyz": "O 0.00 0.00 0.00; Ga -0.73 -0.11 -1.65; Ga 1.63 0.95 0.71; Zn -0.25 -0.48 2.02; O 0.15 1.55 1.85; Ga -0.98 2.26 0.45; O 1.96 -0.72 1.52; O -1.50 1.65 -1.53; O -2.08 -1.31 -1.46; O 2.43 1.26 -0.90; Ga 1.70 -2.28 0.47; O -2.13 -1.27 1.69; O 0.43 -0.34 -3.06; Ga -3.05 -0.93 0.04; O 0.20 -3.32 0.55", "imaginary_wavenumber_cm⁻¹": 157}, "end": {"metals_about_the_emptied_site": "Ga2Zn"}, "end_over_the_start_eV": {"r²SCAN": -0.06, "HSE06": -0.09, "DD-PBE0": -0.08, "HISS": -0.13, "HSE06, relaxed": -0.08}, "barrier_eV": {"r²SCAN": 0.72, "HSE06": 0.73, "DD-PBE0": 0.75, "HISS": 0.8, "HSE06, relaxed": 0.74}, "barrier's_range_across_methods": {"eV": 0.07, "percent_of_their_mean": 10}, "zero-point_change_eV": -0.02, "rates": {"100 °C": {"prefactor_THz": 3.2, "log10_of_the_rate_per_second": {"r²SCAN": 2.7, "HSE06": 2.6, "DD-PBE0": 2.3, "HISS": 1.7, "HSE06, relaxed": 2.5}, "range_in_decades": 1.0}, "250 °C": {"prefactor_THz": 2.9, "log10_of_the_rate_per_second": {"r²SCAN": 5.5, "HSE06": 5.4, "DD-PBE0": 5.2, "HISS": 4.8, "HSE06, relaxed": 5.3}, "range_in_decades": 0.7}, "400 °C": {"prefactor_THz": 2.8, "log10_of_the_rate_per_second": {"r²SCAN": 7.0, "HSE06": 7.0, "DD-PBE0": 6.8, "HISS": 6.5, "HSE06, relaxed": 6.9}, "range_in_decades": 0.6}}}, {"hop": "the vacancy moves", "saddles_on_the_way": 2, "at_the_highest": "a rearrangement on the way", "film's_change": {"furthest_move": "O by 1.52 Å", "move_over_0.5_Å": "6 O, 1 Zn and 3 Ga", "bonds_broken": "4 Ga–O and 2 Zn–O", "bonds_made": "2 Ga–O and 3 Zn–O"}, "saddle": {"its_unstable_mode_moves_most": "O", "moving_O's_metals": "Ga at 1.83 Å (4 O), Zn at 1.87 Å (4 O)", "atoms_within_3.5_Å_of_the_moving_O_xyz": "O 0.00 0.00 0.00; Ga -0.09 1.79 0.37; Zn 1.12 -0.53 -1.40; Zn 0.20 -0.44 2.53; O -0.86 1.32 2.08; Ga -2.04 -0.62 -1.66; O -2.82 0.66 -0.60; O -0.67 2.69 -1.05; O 2.83 -0.96 -0.44; Zn -2.65 0.99 1.27; O -0.92 -1.95 2.23; Zn -0.73 -2.97 0.68; O 1.52 1.16 -2.52; Zn -0.50 1.65 -2.71; O -2.06 -2.30 -0.93; O -1.07 -0.13 -3.09; Zn 3.12 0.43 0.97; O 2.27 -0.78 2.37; O 1.11 -2.47 -2.06", "imaginary_wavenumber_cm⁻¹": 122}, "end": {"metals_about_the_emptied_site": "GaZn3"}, "end_over_the_start_eV": {"r²SCAN": 0.46, "HSE06": 0.4, "DD-PBE0": 0.38, "HISS": 0.28, "HSE06, relaxed": 0.41}, "barrier_eV": {"r²SCAN": 0.97, "HSE06": 0.92, "DD-PBE0": 0.9, "HISS": 0.81, "HSE06, relaxed": 0.93}, "barrier's_range_across_methods": {"eV": 0.16, "percent_of_their_mean": 17}, "zero-point_change_eV": 0.03, "rates": {"100 °C": {"prefactor_THz": 3.4, "log10_of_the_rate_per_second": {"r²SCAN": -0.6, "HSE06": 0.1, "DD-PBE0": 0.3, "HISS": 1.6, "HSE06, relaxed": 0.0}, "range_in_decades": 2.1}, "250 °C": {"prefactor_THz": 4.5, "log10_of_the_rate_per_second": {"r²SCAN": 3.3, "HSE06": 3.8, "DD-PBE0": 4.0, "HISS": 4.8, "HSE06, relaxed": 3.7}, "range_in_decades": 1.5}, "400 °C": {"prefactor_THz": 5.0, "log10_of_the_rate_per_second": {"r²SCAN": 5.4, "HSE06": 5.8, "DD-PBE0": 5.9, "HISS": 6.6, "HSE06, relaxed": 5.8}, "range_in_decades": 1.2}}}]}, {"charge": "0", "start": {"vacant_O_site_in_the_perfect_film": {"its_metals_(and_how_many_O_each_has)": "Ga at 1.79 Å (4 O), Zn at 1.91 Å (4 O), Zn at 1.94 Å (4 O)", "Bader_charge_e": -1.28, "electron's_potential_energy_over_the_mean_at_O_eV": 0.3}, "trapped_electrons": {"in_a_bond_whose_level_is_mixed_with_r²SCAN's_highest_valence_state,_or_lies_under_it": "Ga with 3 O (and gains 0.71 e), Zn with 3 O (and gains 0.30 e)", "closest_of_those_metals": "Ga–Zn at 2.57 Å, against 3.08 in the perfect film"}}, "search": "12 relaxations at neighbouring places, 12 NEBs and 12 saddles", "ionising": "It can give electrons to the conduction band. In r²SCAN the lowest such way found has its top 1.46 eV over the start. That is only an upper bound, and has no rate, since the band lies well over its true edge at this k-point. That way is lower than any hop that was found at this charge, so in r²SCAN it would probably ionise first.", "hops": [{"hop": "the vacancy moves", "saddles_on_the_way": 1, "film's_change": {"furthest_move": "O by 3.09 Å", "move_over_0.5_Å": "1 O and 3 Zn", "bonds_broken": "1 Ga–O and 4 Zn–O", "bonds_made": "1 Ga–O and 4 Zn–O"}, "saddle": {"its_unstable_mode_moves_most": "O", "moving_O's_metals": "Ga at 1.82 Å (4 O), Zn at 1.91 Å (3 O), Zn at 2.31 Å (4 O), Ga at 2.35 Å (4 O)", "atoms_within_3.5_Å_of_the_moving_O_xyz": "O 0.00 0.00 0.00; Ga -1.28 -0.96 -0.88; Zn 1.07 -0.79 1.37; Zn 1.12 1.91 0.66; Ga -1.63 1.65 0.36; O -2.56 0.35 -0.75; O 2.38 0.56 1.35; O -0.40 1.01 -2.78; O -2.00 -2.41 0.09; O 0.25 -1.86 2.66; Zn 1.47 -2.92 -0.70; O -1.44 -1.69 -2.56", "imaginary_wavenumber_cm⁻¹": 252}, "end": {"trapped_electrons": {"of_the_highest_filled_level": "Ga with 3 O has 24% (and gains 0.77 e), Zn with 3 O has 18% (and gains 0.39 e), Zn with 3 O has 4% (and gains 0.10 e)", "closest_of_those_metals": "Ga–Zn at 2.53 Å, against 3.37 in the perfect film"}, "metals_about_the_emptied_site": "GaZn3"}, "end_over_the_start_eV": {"r²SCAN": 0.4, "HSE06": 0.38, "DD-PBE0": 0.35, "HISS": 0.33, "HSE06, relaxed": 0.38}, "barrier_eV": {"r²SCAN": 2.34, "HSE06": 2.56, "DD-PBE0": 2.71, "HISS": 2.92, "HSE06, relaxed": 2.56}, "barrier's_range_across_methods": {"eV": 0.58, "percent_of_their_mean": 22}, "zero-point_change_eV": -0.05, "rates": {"100 °C": {"prefactor_THz": 2800.0, "log10_of_the_rate_per_second": {"HSE06": -19.1, "DD-PBE0": -21.2, "HISS": -24.0, "HSE06, relaxed": -19.1}, "range_in_decades": 4.9}, "250 °C": {"prefactor_THz": 2600.0, "log10_of_the_rate_per_second": {"HSE06": -9.2, "DD-PBE0": -10.7, "HISS": -12.7, "HSE06, relaxed": -9.3}, "range_in_decades": 3.5}, "400 °C": {"prefactor_THz": 2500.0, "log10_of_the_rate_per_second": {"HSE06": -3.7, "DD-PBE0": -4.9, "HISS": -6.5, "HSE06, relaxed": -3.8}, "range_in_decades": 2.7}}, "notes": ["At the saddle, in r²SCAN, the highest filled level lies over the conduction edge or within 0.3 eV of it, so in a larger cell the band may take its electrons.", "At the saddle, in DD-PBE0 and HISS, two electrons are unpaired, though the structure was found without spin.", "Its prefactor is unusually large, as the modes are much softer at the saddle. The harmonic rate may be too high."]}]}], "note_on_the_runs": "A run of rough relaxations has up to four, with the time of all and the steps of the longest.", "run_times": ["rough r²SCAN relaxations of a search, in our DFT code, 17 runs (161 atoms): 92 to 1,988 s each on 4 vCPUs (AMD EPYC, AMD EPYC 9755, Intel Xeon).", "rough r²SCAN bands, with their saddles and descents, in our DFT code, 69 runs (161 atoms): 206 to 8,403 s each on 4 vCPUs (AMD EPYC, Intel Xeon).", "rough r²SCAN bands, with their saddles and descents, in our DFT code, 28 runs (161 atoms): 173 to 1,738 s each on 8 vCPUs (AMD EPYC, AMD EPYC 9755, Intel Xeon).", "rough r²SCAN bands, with their saddles and descents, in our DFT code, 5 runs (161 atoms): 14 to 40 s each on one H100.", "r²SCAN saddle search and single point, in our DFT code, 5 runs (161 atoms): 13 to 19 s each on one H100.", "single points in HSE06, DD-PBE0, HISS, with the search for lower states, in our DFT code, 8 runs (161 atoms): 35 to 209 s each on one H100.", "HSE06 saddle search and single point, in our DFT code, 4 runs (161 atoms): 22 to 31 s each on one H100.", "r²SCAN relaxation and single point, in our DFT code, 4 runs (161 atoms): 12 to 23 s each on one H100.", "HSE06 relaxation and single point, in our DFT code, 4 runs (161 atoms): 20 to 27 s each on one H100.", "the whole cell's rough r²SCAN force constants, by finite differences, in our DFT code, 6 runs (161 atoms): 146 to 226 s each on one H100."]}